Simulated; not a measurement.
{"property": "binding of a point defect to a dislocation", "host": "Nb", "host_structure": "bcc", "dislocation": "1/2⟨111⟩ edge dislocation", "burgers_vector": "1/2⟨111⟩, 2.83 Å long", "line": "⟨112⟩", "glide_plane": "{110}", "defect": "P in place of Nb", "series": ["Substitutes for Nb, and its vacancy, at the 1/2⟨111⟩ edge dislocation in Nb, by defect", "P in place of Nb at the dislocations of Nb, by dislocation", "Substitutional P at the 1/2⟨111⟩ edge dislocation in bcc elements, by host"], "definition": "The defect's energy in the perfect crystal less that at its best place found at the core, each over the same cell without it, so that a positive value means attraction. The defect is defined by the atoms added and removed, and may take any shape.", "cell": "A periodic cell of 414 atoms, 8.0 Å long along the line, has two straight dislocations of opposite sign. Each lies 20 Å from the nearest other, and the cell was strained to cancel its mean normal stresses across the line, which leaves shear stresses of up to 0.2 GPa. One dislocation takes the defect.", "method": "Plane-wave PAW DFT in our DFT code, at 0 K, with no vibrations or spin–orbit coupling. Every run has a cutoff of 330 eV (the middle of its fade, and below the program's default for many elements) and Gaussian smearing of 0.25 eV. PBEsol relaxed the structures, at its own lattice. The values in r²SCAN and RPBE are single points on those, scaled to each one's own volume. Each supercell's energy follows our DFT code's search for lower electronic states, magnetic ones included. The reference is a perfect supercell of 216 atoms with the same length along the line. Forces are under 0.02 eV/Å, with the atoms over 11 Å across the line from the defect held, on a 1×1×2 k-mesh that is shifted by a quarter step. Half-shifted meshes of 2×2×8 and 3×3×8 in the two cells, run from the same moments with no new search, change PBEsol's binding by +0.08 eV, which is added to each method's value. They also decide between places within 0.08 eV.", "search": "At the core the learned potential PET-MAD made 47 relaxations, from unlike sites and from random leaps. DFT relaxed 6 structures: the lowest of those and some sites picked for their strain or bonding. The perfect crystal was searched likewise, with 1 in DFT.", "known_errors": "This kind of calculation narrowly missed its check against measurements. r²SCAN gave 9 of 13 bindings within a factor of 1.5 (median error 18%), while H in Al, N in Fe, O in Ta and Ag in Al were 36 to 70% too weak. Differences between like cases had 13 of 16 signs right, but a median error of 53%, where 50% was allowed. That covers only the hosts Al, Fe, Ni, Cu, Ag, Ta and W. In a test with embedded-atom potentials, this cell bound a vacancy 8% more strongly in W and 2% more strongly in Fe than a cell over twice as wide. In 5 DFT repeats, a line at least half as long again changed the binding by 0.015 eV (3%) on average. In 11 random cases, a search twice as wide and from another seed changed none by over 0.03 eV (3%). On nine bindings in Al, Cu, Mo and W, eight of them in smaller cells, r²SCAN in VASP differed by 0.012 eV (2%) on average, and by at most 0.035 eV (9%). On 27 in Al, Nb and Ta it differed by 0.029 eV (4%) on average, and most for Fe, whose moments differed too: by 0.12 eV (14%) in Ta, and by 0.23 eV in Nb, where our DFT code found no binding. In 58 tests of r²SCAN, PBEsol and RPBE on small cells, these settings gave forces within 0.5% of those at 600 eV with the default cores.", "binding_energy_eV": {"PBEsol": 1.13, "r²SCAN": 1.17, "RPBE": 1.14}, "agreement": "All find attraction. They span 0.04 eV, or 3% of their mean size.", "by_place": {"about": "PBEsol's binding at each unlike place that it relaxed, on the relaxations' mesh, plus the finer meshes' change of the best place's binding. So the other rows can be 0.1 eV off.", "columns": ["x from the core's middle (Å)", "y", "the clean site's volume (% over the crystal's)", "nearest atoms", "binding (eV)"], "rows": [[-0.1, -0.8, -3.1, "11 Nb at 2.48–3.08 Å", 1.13], [0.8, -0.8, -3.5, "11 Nb at 2.48–3.07 Å", 1.1], [-1.0, -0.8, -3.5, "11 Nb at 2.48–3.08 Å", 1.1], [-1.9, -0.8, -3.3, "10 Nb at 2.48–2.99 Å", 1.02], [1.1, 1.7, 12.2, "10 Nb at 2.59–3.03 Å", 0.04], [13.4, 0.0, 0.1, "14 Nb at 2.77–3.30 Å", -0.04, "between the dislocations"]]}, "structures_in_PBEsol": {"about": "Of the main states. Atoms are given in Å from the guest, with z along the line, and at the core y normal to {110}. The crystal's nearest neighbours are 2.83 Å apart. A Löwdin charge depends on its basis, and suits only a comparison of the two places.", "clean_core": {"atoms_unlike_the_crystal's_by_common_neighbour_analysis_in_8.02_ang_of_line": {"other": 13}}, "at_the_core": {"ang_from_the_core's_middle": 0.9, "side": "the extra half-plane's (compressed)", "clean_site's_Voronoi_volume_percent_over_the_crystal's": -3.1, "nearest_atoms": "11 Nb at 2.48–3.08 Å", "ang_off_its_site": 0.18, "host_atoms_that_moved_over_0.3_bonds": 0, "Lowdin_charge_e": -0.15, "moment_added_to_the_cell_muB": 0.0, "atoms": ["P 0.00 0.00 0.00", "Nb -2.46 0.37 -0.08", "Nb 2.46 0.35 0.10", "Nb 0.89 -2.16 -1.32", "Nb -0.89 -2.15 1.33", "Nb -0.84 0.14 -2.72", "Nb 0.85 0.13 2.73", "Nb -0.53 2.50 -1.31", "Nb 0.52 2.50 1.32", "Nb 1.66 0.24 -2.50", "Nb -1.66 0.25 2.52", "Nb -1.81 -2.12 -1.31", "Nb 1.80 -2.14 1.33", "Nb 2.76 2.74 -1.28", "Nb -2.77 2.76 1.30"]}, "in_the_perfect_crystal": {"nearest_atoms": "14 Nb at 2.78–3.24 Å", "ang_off_its_site": 0.0, "host_atoms_that_moved_over_0.3_bonds": 0, "Lowdin_charge_e": -0.24, "moment_added_to_the_cell_muB": 0.0, "atoms": ["P 0.00 0.00 0.00", "Nb 0.93 -2.27 -1.31", "Nb -0.93 2.27 1.31", "Nb -0.93 -2.28 1.31", "Nb -2.79 0.01 -0.02", "Nb 0.93 2.28 -1.31", "Nb 2.79 0.00 0.02", "Nb -0.92 0.00 -2.66", "Nb 0.92 0.00 2.66", "Nb -1.87 0.00 2.62", "Nb 1.87 0.00 -2.62", "Nb -1.86 -2.28 -1.34", "Nb 1.87 2.28 1.34", "Nb -1.87 2.29 -1.34", "Nb 1.87 -2.28 1.34"]}}, "run_times": ["PBEsol relaxation of the host alone in the dipole's cell, with a search for lower electronic states, in our DFT code (414 atoms): 116 s on one H200.", "a search of a defect's sites and shapes, with the learned potential PET-MAD, 2 runs (216 to 414 atoms): 84 to 112 s each on 16 vCPUs (AMD EPYC, Intel Xeon).", "PBEsol relaxation of the defect in the dipole's cell, with a search for lower electronic states, in our DFT code, 6 runs (414 atoms): 81 to 87 s each on one H100.", "PBEsol single point of the host alone in the dipole's cell, on a finer mesh, in our DFT code (414 atoms): 38 s on one H200.", "PBEsol single point of the defect in the dipole's cell, on a finer mesh, in our DFT code, 3 runs (414 atoms): 33 to 34 s each on one H100.", "r²SCAN single point of the defect in the dipole's cell, with a search for lower electronic states, in our DFT code (414 atoms): 126 s on one H100.", "r²SCAN single point of the host alone in the dipole's cell, with a search for lower electronic states, in our DFT code (414 atoms): 129 s on one H200.", "RPBE single point of the defect in the dipole's cell, with a search for lower electronic states, in our DFT code (414 atoms): 72 s on one H100.", "RPBE single point of the host alone in the dipole's cell, with a search for lower electronic states, in our DFT code (414 atoms): 71 s on one H200.", "PBEsol relaxation of the host alone in the perfect supercell, with a search for lower electronic states, in our DFT code (216 atoms): 700 s on 16 vCPUs (AMD EPYC).", "PBEsol relaxation of the defect in the perfect supercell, with a search for lower electronic states, in our DFT code (216 atoms): 27 s on one H100.", "PBEsol single point of the host alone in the perfect supercell, on a finer mesh, in our DFT code (216 atoms): 21 s on one H100.", "PBEsol single point of the defect in the perfect supercell, on a finer mesh, in our DFT code (216 atoms): 20 s on one H100.", "r²SCAN single point of the defect in the perfect supercell, with a search for lower electronic states, in our DFT code (216 atoms): 40 s on one H100.", "r²SCAN single point of the host alone in the perfect supercell, with a search for lower electronic states, in our DFT code (216 atoms): 1,502 s on 16 vCPUs (AMD EPYC).", "RPBE single point of the defect in the perfect supercell, with a search for lower electronic states, in our DFT code (216 atoms): 25 s on one H100.", "RPBE single point of the host alone in the perfect supercell, with a search for lower electronic states, in our DFT code (216 atoms): 779 s on 16 vCPUs (AMD EPYC)."]}